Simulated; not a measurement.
{"series": "Pairs of Li on a site of Ga with a defect between the sites in wurtzite GaN, at the charge +1", "what_changes": "the partner", "about": "These values are gathered from the members' own records, and the series may have further members that aren't given here. A pair of members is compared in the methods that have both. The methods disagree on it if two put it in opposite orders, each by more than any stated margin, and it's otherwise too close to tell if one is within that margin. Signs are counted likewise. A percentage is null where the mean size is within the margin. Agreement between methods doesn't show that they're right.", "quantities": [{"quantity": "the relaxation volume with the Fermi level tied to the conduction band's edge, in Å³", "methods_and_checks": ["Plane-wave PAW DFT, from supercells' stresses, with each method on its own lattice. Against measurements, and as a share of their mean size, HSE06 missed the volumes of 12 dopants in Si, Ge, GaAs and diamond by 20% on average, the pressure shifts of 16 levels in Si, Ge, GaAs and InP by 19%, and the traceless dipoles of 6 defects in Si and diamond by 26%, with every clear sign right. Most of those levels' shifts are largely the band's own. No other host was checked, and so no oxide or nitride."], "members": [{"member": "an interstitial Be", "HSE06": 8.5, "DD-r²SCAN": 8.5, "HSEsol": 8.1}, {"member": "an interstitial H", "HSE06": 12.5, "DD-r²SCAN": 12.3, "HSEsol": 11.5}, {"member": "an interstitial Li", "HSE06": 13.4, "DD-r²SCAN": 13.3, "r²SCAN": 11.2, "HSEsol": 12.7}], "agreement": {"margin": 0.7, "all methods": {"on_each_member's_sign": {"agree": 3, "disagree": 0}, "on_each_pair's_order": {"agree": 3, "disagree": 0}}, "DD-r²SCAN against HSE06": {"on_each_member's_sign": {"agree": 3, "disagree": 0}, "on_each_pair's_order": {"agree": 3, "disagree": 0}, "mean_difference": -0.1, "mean_absolute_difference_as_percent_of_the_mean_size": 0.9, "mean_absolute_difference_in_changes_between_members_as_percent_of_their_mean_size": 4.1}, "HSEsol against HSE06": {"on_each_member's_sign": {"agree": 3, "disagree": 0}, "on_each_pair's_order": {"agree": 3, "disagree": 0}, "mean_difference": -0.7, "mean_absolute_difference_as_percent_of_the_mean_size": 6.1, "mean_absolute_difference_in_changes_between_members_as_percent_of_their_mean_size": 12.2}}}]}